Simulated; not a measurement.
{"formula": "Y3Mg3PtSi2", "space_group": "P-62m", "property": "Bader charges", "method": {"name": "r²SCAN, with Bader's analysis of the density", "program": "our DFT code", "known_error": "In our tests on over 100 crystals, our DFT code's and VASP's mean charges of an element differed by 0.01 e in the median, and by about 0.3 e at most, in perchlorates, where our DFT code's match a calculation with all the electrons."}, "notes": ["A Bader charge is not an oxidation state: in a salt it's usually smaller, and in an alloy it also counts how the atoms share the space.", "Our own script averages the atoms' charges, and gives any maximum of the density on a bond between two like atoms of a non-metal or metalloid to those atoms.", "Electrons between the atoms, as in an electride, count as an atom's unless the density has a maximum there.", "The values leave out spin–orbit coupling."], "structure": {"cell": {"a": 7.231, "c": 4.249}, "sites": [["Y", "3f", 0.4148, 0, 0], ["Mg", "3g", 0.7597, 0, 0.5], ["Pt", "1a", 0, 0, 0], ["Si", "2d", "1/3", "2/3", 0.5]], "relaxed_in": "r²SCAN", "starting_structure": "a guess, made by putting other elements into another crystal's structure, and relaxing or resizing it with learned potentials"}, "values": {"mean_charges_e": {"Y": 1.61, "Mg": 1.47, "Pt": -3.99, "Si": -2.63}, "mean_basin_volumes_Å3": {"Y": 16.9, "Mg": 6.9, "Pt": 47.1, "Si": 37.0}}, "ground_state": {"method": "r²SCAN", "program": "our DFT code", "energy_above_hull_meV_per_atom": 0, "magnetic_order": "none"}, "run_times": {"this_property": ["Our DFT code, r²SCAN single point with Bader charges (9 atoms, 588 k-points): 22 s on 4 vCPUs (AMD EPYC)."]}}